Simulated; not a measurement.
{"formula": "Ba2Au7Ge", "space_group": "P-4m2", "property": "plasma frequency and Fermi velocity", "method": {"name": "r²SCAN", "program": "The DFT code and BoltzTraP2 26.3.1", "known_error": "In our tests on 28 metals, its plasma frequencies missed the measured ones by 13% in the median and were mostly too high, most of all in the magnets Fe and FeSn, at 1.7 and 2.6 times the measured."}, "notes": ["BoltzTraP2 interpolated the bands from 228 irreducible k-points. The sums over the Fermi surface are at 300 K, without spin–orbit coupling. The plasma frequency is Drude's, unscreened. All electrons are taken to have one mean free path λ, which isn't calculated. Correlations that make electrons heavier are left out."], "caution": "The crystal's structure or ground state is in some doubt; see the notes after the results.", "values": {"plasma_frequency_eV": 3.69, "rms_fermi_velocity_1e5_m_per_s": 7.01, "resistivity_times_mean_free_path_1e-16_ohm_m2": 26.3, "lowest_plasma_frequency_eV": 2.08, "highest_plasma_frequency_eV": 4.27, "resistivity_times_mean_free_path_along_best_axis_1e-16_ohm_m2": 19.7, "resistivity_times_mean_free_path_along_worst_axis_1e-16_ohm_m2": 78.4}, "structure": {"cell": {"a": 4.841, "c": 10.424}, "sites": [["Ba", "2g", 0, 0.5, 0.243], ["Au", "1a", 0, 0, 0], ["Au", "1b", 0.5, 0.5, 0], ["Au", "1c", 0.5, 0.5, 0.5], ["Au", "2g", 0, 0.5, 0.6061], ["Au", "2g", 0, 0.5, 0.8664], ["Ge", "1d", 0, 0, 0.5]], "relaxed_in": "r²SCAN", "starting_structure": "a guess, made by putting other elements into a known structure and scaling its cell"}, "ground_state": {"method": "r²SCAN", "program": "dft", "energy_above_hull_meV_per_atom": 69, "magnetic_order": "none"}, "notes_on_the_results": {"notes": ["The plasma frequency is 4.27 eV in the ab plane and 2.08 along c, with a root mean square of 3.69. On their own k-mesh, these sums have 0.26 states per eV and atom at the Fermi level.", "The resistivity times λ is 19.7 × 10⁻¹⁶ Ω m² in the ab plane and 78.4 along c, with a harmonic mean of 26.3.", "The remaining notes are on the crystal's structure and ground state.", "The crystal's relaxation moved far from the starting structure."]}, "run_times": {"this_property": ["r²SCAN single point with band energies (10 atoms, 192 k-points, bands at 40 k-points): 31 s on 4 vCPUs (AMD EPYC).", "r²SCAN single point with band energies, 4 runs (10 atoms, 192 k-points): from 18 s (bands at 105 k-points) to 51 s (bands at 320 k-points) on 16 vCPUs (AMD EPYC), summing to 2.4 min.", "BoltzTraP2, band interpolation and Boltzmann transport, 3 runs (10 atoms, 7 bands): from 4 s (40 irreducible k-points) to 7 s (105 irreducible k-points) on 4 vCPUs (Intel Xeon), summing to 16 s.", "Together these used 41 vCPU-minutes."]}}